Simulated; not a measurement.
{"material": "Pbcn Mo₂C(010) on C2/c Ta₂O₅(110)", "family": "metals on semiconductors and insulators", "design": {"substrate": "Ta2O5", "film": "Mo2C", "fit": 1}, "method": "One abrupt interface between two stoichiometric slabs in vacuum, at 0 K, with the film strained to the substrate. Indices are on the axes of each space group's standard setting. Each crystal was relaxed beforehand in r²SCAN+rVV10 in VASP. The learned potential PET-MAD ranked its faces and endings, and with D3 chose the arrangement, and but for magnetic metals and some other magnets set the film's thinning and inner displacements and each slab's far face, which DFT holds as they are. r²SCAN+rVV10 in our DFT code (PAW, 480 eV, dipole correction) relaxed up to 6 Å on each side of the interface, and the same atoms of each slab alone, for up to three pairs of endings. The values are those of the pair with the highest work of separation less the cost of its two cuts, which is the potential's less what the bare slabs gain in DFT. Band edges are those of the unstrained bulk crystals in HSE06, plus any spin–orbit shift from r²SCAN in VASP, lined up by the atoms' potentials in each slab's middle, and followed to the interface along any field there.", "check_against_measurements": {"summary": "The barriers were compared with published measurements on 249 pairs, whatever face was measured and with a pair's two barriers related by its measured gap, and were 0.45 eV off for electrons and 0.53 for holes (root mean square), with the largest misses on wide gaps. Their differences between two substrates under one metal beat predicting none, though for electrons only narrowly without the gaps of over 5 eV, but those between two metals on one substrate didn't: they were 0.44 eV off against 0.38, though 70% of those measured at 0.2 eV or more had the right sign. The works were compared with those of 62 pairs, mostly from liquid drops on ceramics or glass and then raised by 28% (the median by which the solid metals' calculated surface energies exceed their liquids' measured surface tensions), and were 0.76 J/m² too high on average, most of all on nitrides, SiC and diamond, and their differences were worse than predicting none (1.04 against 0.54 J/m²). The dipole is unchecked. Where two metals' barriers were calculated to differ by 0.65 eV or more, the measured difference was typically a third of that, so a ranking of metals is the calculation's, and may not hold in real contacts. The 25 electron barriers that were calculated at 0.6 eV or less, with 1.5 eV or more for holes, were 0.5 eV too low on average. About a fifth of the library was added after this comparison: most of its magnets, ordered alloys and semimetals, every crystal of over 24 atoms, and those with Pr, Nd or a noble gas. Eleven electron barriers with those metals, seven of them Cr's, were then 0.77 eV off, or 0.43 without Cr on BN, which was 2.2 eV too low. Three more were stopped unfinished.", "properties": {"electron barrier": {"bar": "missed, with an error in a change of substrate of 0.63 eV, against a bar of 0.40 and 1.31 for predicting no change", "least_change_taken_as_resolved": "0.65 eV"}, "hole barrier": {"bar": "missed, with an error in a change of substrate of 0.80 eV, against a bar of 0.40 and 1.71 for predicting no change", "least_change_taken_as_resolved": "0.8 eV"}}, "failed": {"a barrier's change between two metals on one substrate": "an error of 0.44 eV, against a bar of 0.40 and 0.38 for predicting no change", "work of separation": "an error in a change of 1.04 J/m², against a bar of 0.45 and 0.54 for predicting no change"}}, "known_limit": "Against measurements of liquid metals on crystals with a gap, this method's works of separation did worse than predicting no change. They are those of ideal, clean faces, and can be many times the measured ones, above all on diamond, SiC and nitrides. Our DFT code often warns that a k-mesh, which is shifted off Γ, lacks the crystal's symmetry. For 107 bulk crystals with that warning, the HSE06 gaps were within 0.1 eV of VASP's. Its effect on the slabs is untested.", "warnings": ["This is the B form of Ta₂O₅, which is made under pressure, and not the form of usual films.", "Nothing tests how far the two crystals would react in time, or whether this interface could be grown. Other faces, endings or oxygen contents can give very different values."], "caution": "Some of these results are doubtful; see the notes after them.", "substrate": {"formula": "Ta2O5", "space_group": "C2/c", "lattice_lengths_A": [12.798, 4.838, 5.511], "face": "(110)", "cells_in_the_ending": 1, "outer_planes_before_relaxing": "TaO₂, O₂ at 1.0 Å, TaO at 1.4 Å, TaO at 2.2 Å", "on_the_relaxed_bare_face": "each element's outermost atom lies at a depth of 0.0 Å for O and 0.6 Å for Ta", "hse06_gap_eV": 4.69, "r2scan_rvv10_gap_without_spin_orbit_coupling_eV": 3.68, "spin_orbit_coupling_included": true, "bare_ionisation_energy_eV": 7.62, "bare_electron_affinity_eV": 2.94}, "film": {"formula": "Mo2C", "space_group": "Pbcn", "lattice_lengths_A": [4.721, 6.046, 5.207], "face": "(010)", "cells_in_the_ending": 1, "outer_planes_before_relaxing": "Mo₂C, Mo₂C at 1.5 Å", "on_the_relaxed_bare_face": "each element's outermost atom lies at a depth of 0.0 Å for C and 0.2 Å for Mo", "note": "The lattice lengths are the unstrained crystal's, and the bare levels the strained film's.", "bare_work_function_eV": 4.42}, "fit": "3 cells of Mo₂C(010) on 2 of Ta₂O₅(110), with [10-1] along [1-10], in 73.3 Å² and 184 atoms; the film is strained by +2.3% and −2.8% in the plane and +0.4% along its normal", "values": {"electron_barrier_eV": 0.84, "hole_barrier_eV": 3.85, "work_of_separation_J_per_m2": 2.03, "shortest_distance_across_A": 2.07, "interface_dipole_eV": 0.64}, "standard_errors": {}, "definitions": {"electron_barrier_eV": "The substrate's conduction edge less the Fermi level.", "hole_barrier_eV": "The Fermi level less the substrate's valence edge.", "work_of_separation_J_per_m2": "The energy to part the interface into two relaxed slabs, with the film still strained.", "shortest_distance_across_A": "The shortest distance between an atom of the substrate and one of the film.", "interface_dipole_eV": "How far joining raises the film's levels against the substrate's, from where a common vacuum level puts them."}, "search": ["the learned potential PET-MAD, with D3's dispersion, relaxed 32 placings of 2 pairs of endings, and has a work of separation of 2.01 J/m² for this one", "Ta₂O₅ ends, before relaxing and in one cell of its face, in TaO₂, O₂ at 1.0 Å, TaO at 1.4 Å, TaO at 2.2 Å", "Mo₂C ends, before relaxing and in one cell of its face, in Mo₂C, Mo₂C at 1.5 Å"], "other_endings": ["in the same DFT with Mo₂C ending in another arrangement of the same planes, which ranks 0.31 J/m² behind: electron barrier 0.92 eV, hole barrier 3.76 eV, dipole +0.27 eV and work of separation 1.69 J/m², with a bare work function of 4.13 eV for Mo₂C and C–Ta nearest across (its joined cell's furthest atom, of O, moved 0.85 Å; less sure, for the start of a reaction or of mixing)"], "bonding": "shortest distance across 2.07 Å (Mo–O, the film's atom first); contacts within 1.17 times their covalent radii and 0.7 Å of both atoms' shortest: Mo–O 10.9 per nm² at 2.07–2.46 Å, C–Ta 2.7 per nm² at 2.09 Å, Mo–Ta 2.7 per nm² at 2.69–2.73 Å", "structure": {"cell_A": [[-1.585, 6.655, 0.0], [-11.022, 0.0, 0.0], [0.0, 0.0, 43.2]], "symbols": "O Ta O O O Ta O O Ta O O O Ta O O Ta O O O Ta O O Ta O O O Ta O O Ta O O O Ta O O Ta O O O Ta O O Ta O O O Ta O O Ta O O O Ta O O Ta O O O Ta O O Ta O O O Ta O O Ta O O O Ta O O Ta O O O Ta O O Ta O O O Ta O O Ta O O O Ta O O Ta O O O Ta O O Ta O O O Ta O Mo Mo C C Mo Mo Mo Mo C C Mo Mo Mo Mo C C Mo Mo Mo Mo C C Mo Mo Mo Mo C C Mo Mo Mo Mo C C Mo Mo Mo Mo C C Mo Mo Mo Mo C C Mo Mo Mo Mo C C Mo Mo Mo Mo C C Mo Mo Mo Mo C C Mo Mo Mo Mo C C Mo Mo", "substrate_atoms": 112, "positions_from_the_learned_potential_A": [[-4.45, 6.51, 6.78], [-3.37, 1.62, 7.43], [-3.42, 3.45, 6.92], [-5.88, 3.93, 7.84], [-5.08, 1.41, 7.94], [-4.22, 5.0, 8.03], [-2.17, 1.76, 8.79], [-2.66, 5.63, 8.88], [-6.04, 2.69, 9.26], [-5.38, 5.96, 9.35], [-4.22, 3.52, 9.69], [-1.5, 3.86, 10.42], [-12.44, 6.01, 10.4], [-5.63, 1.19, 10.5], [-2.95, 1.56, 11.42], [-3.31, 3.44, 11.46], [-3.21, 5.55, 11.52], [-5.98, 5.79, 12.2], [-4.85, 3.41, 12.46], [-2.6, 0.2, 12.68], [-2.1, 3.61, 12.97], [-1.07, 0.91, 13.44], [-6.08, 4.32, 13.72], [-3.83, 1.1, 13.94], [-4.29, 5.38, 14.2], [-1.53, 5.64, 14.85], [-5.36, 1.09, 14.98], [-5.72, 2.97, 15.03], [-2.96, 3.3, 15.88], [-3.32, 5.18, 15.93], [-1.64, 0.64, 16.06], [-4.39, 0.89, 16.7], [-4.85, 5.17, 16.96], [-2.6, 1.96, 17.19], [-2.1, 5.37, 17.47], [-1.07, 2.66, 17.94], [-6.08, 6.08, 18.23], [-3.83, 2.86, 18.45], [-2.71, 0.49, 18.71], [-5.48, 0.75, 19.39], [-5.37, 2.85, 19.46], [-5.72, 4.72, 19.54], [-3.07, 4.94, 20.59], [-1.67, 0.13, 20.4], [-1.67, 2.41, 20.57], [-4.47, 2.65, 21.31], [-3.22, 0.16, 21.5], [-2.67, 3.4, 21.74], [-0.58, 0.61, 21.93], [-1.45, 4.51, 22.69], [-4.4, 0.8, 22.84], [-3.87, 4.29, 24.38], [-2.94, 2.21, 23.31], [-5.54, 1.83, 24.15], [-5.73, 3.76, 24.17], [-5.81, 6.07, 24.22], [-9.96, 6.51, 6.78], [-8.88, 1.62, 7.43], [-8.93, 3.45, 6.92], [-11.39, 3.93, 7.84], [-10.59, 1.41, 7.94], [-9.73, 5.0, 8.03], [-7.68, 1.76, 8.79], [-8.17, 5.63, 8.88], [-11.55, 2.69, 9.26], [-10.89, 5.96, 9.35], [-9.73, 3.52, 9.69], [-7.01, 3.86, 10.42], [-6.93, 6.01, 10.4], [-11.14, 1.19, 10.5], [-8.46, 1.56, 11.42], [-8.83, 3.44, 11.46], [-8.72, 5.55, 11.52], [-11.49, 5.79, 12.2], [-10.36, 3.41, 12.46], [-8.11, 0.2, 12.68], [-7.61, 3.61, 12.97], [-6.58, 0.91, 13.44], [-11.59, 4.32, 13.72], [-9.34, 1.1, 13.94], [-9.8, 5.38, 14.2], [-7.05, 5.64, 14.85], [-10.87, 1.09, 14.98], [-11.23, 2.97, 15.03], [-8.47, 3.3, 15.88], [-8.83, 5.18, 15.93], [-7.15, 0.64, 16.06], [-9.9, 0.89, 16.7], [-10.36, 5.17, 16.96], [-8.11, 1.96, 17.19], [-7.61, 5.37, 17.47], [-6.58, 2.66, 17.94], [-11.59, 6.08, 18.23], [-9.34, 2.86, 18.45], [-8.22, 0.49, 18.71], [-11.0, 0.74, 19.39], [-10.89, 2.9, 19.39], [-11.29, 4.74, 19.56], [-8.52, 5.1, 20.4], [-7.26, 0.29, 20.44], [-7.17, 2.43, 20.55], [-10.0, 2.89, 21.17], [-8.85, 0.34, 21.45], [-8.07, 3.72, 21.72], [-5.97, 0.39, 21.98], [-6.44, 4.28, 22.48], [-10.03, 1.47, 22.56], [-9.2, 4.89, 23.03], [-8.32, 2.37, 23.05], [-10.82, 2.83, 23.88], [-10.9, 4.9, 23.72], [-9.86, 0.18, 23.97], [-9.77, 5.67, 36.24], [-1.35, 5.16, 36.24], [-1.37, 3.2, 36.42], [-8.97, 4.3, 34.89], [-10.92, 3.44, 34.85], [-2.82, 2.95, 34.84], [-1.54, 5.18, 33.37], [-9.58, 5.65, 33.38], [-10.28, 2.09, 33.37], [-11.07, 5.42, 31.86], [-2.86, 3.03, 31.82], [-10.88, 3.37, 31.82], [-9.58, 5.58, 30.37], [-1.54, 5.22, 30.36], [-1.37, 3.18, 30.32], [-8.98, 4.29, 28.84], [-10.89, 3.36, 28.81], [-2.83, 2.99, 28.77], [-1.49, 5.14, 27.32], [-9.58, 5.66, 27.39], [-10.25, 1.99, 27.28], [-10.93, 5.14, 25.84], [-2.73, 2.94, 25.61], [-11.21, 3.13, 25.85], [-1.37, 1.24, 36.24], [-3.97, 0.72, 36.24], [-5.57, 5.41, 36.42], [-2.15, 6.52, 34.89], [-4.1, 5.66, 34.85], [-7.02, 5.17, 34.84], [-4.16, 0.75, 33.37], [-1.18, 1.22, 33.38], [-3.46, 4.31, 33.37], [-2.67, 0.98, 31.86], [-7.06, 5.25, 31.82], [-4.06, 5.59, 31.82], [-1.17, 1.14, 30.35], [-4.16, 0.82, 30.35], [-5.55, 5.44, 30.33], [-2.13, 6.46, 28.84], [-4.09, 5.61, 28.76], [-7.04, 5.22, 28.81], [-4.15, 0.79, 27.44], [-1.25, 1.13, 27.41], [-3.43, 4.25, 27.17], [-2.69, 1.02, 25.95], [-6.91, 5.41, 25.93], [-4.2, 5.72, 25.84], [-5.57, 3.45, 36.24], [-8.17, 2.94, 36.24], [-8.19, 0.98, 36.42], [-4.77, 2.09, 34.89], [-6.72, 1.22, 34.85], [-9.64, 0.74, 34.84], [-8.36, 2.96, 33.37], [-5.38, 3.44, 33.38], [-7.67, 6.53, 33.37], [-6.87, 3.2, 31.86], [-9.68, 0.81, 31.82], [-6.68, 1.15, 31.82], [-5.37, 3.39, 30.37], [-8.37, 3.03, 30.38], [-8.18, 0.97, 30.35], [-4.78, 2.16, 28.84], [-6.73, 1.3, 28.82], [-9.66, 0.71, 28.85], [-8.34, 2.95, 27.36], [-5.44, 3.51, 27.38], [-7.73, 6.65, 27.34], [-7.03, 3.38, 25.79], [-9.48, 0.59, 25.93], [-6.75, 1.33, 25.87]], "relaxed_positions_A": [[-4.45, 6.51, 6.78], [-3.37, 1.62, 7.43], [-3.42, 3.45, 6.92], [-5.88, 3.93, 7.84], [-5.08, 1.41, 7.94], [-4.22, 5.0, 8.03], [-2.17, 1.76, 8.79], [-2.66, 5.63, 8.88], [-6.04, 2.69, 9.26], [-5.38, 5.96, 9.35], [-4.22, 3.52, 9.69], [-1.5, 3.86, 10.42], [-12.44, 6.01, 10.4], [-5.63, 1.19, 10.5], [-2.95, 1.56, 11.42], [-3.31, 3.44, 11.46], [-3.21, 5.55, 11.52], [-5.98, 5.79, 12.2], [-4.85, 3.41, 12.46], [-2.6, 0.2, 12.68], [-2.1, 3.61, 12.97], [-1.07, 0.91, 13.44], [-6.08, 4.32, 13.72], [-3.83, 1.1, 13.94], [-4.29, 5.38, 14.2], [-1.53, 5.64, 14.85], [-5.36, 1.09, 14.98], [-5.72, 2.97, 15.03], [-2.96, 3.3, 15.88], [-3.32, 5.18, 15.93], [-1.64, 0.64, 16.06], [-4.39, 0.89, 16.7], [-4.85, 5.17, 16.96], [-2.6, 1.96, 17.19], [-2.1, 5.37, 17.47], [-1.07, 2.66, 17.94], [-6.08, 6.08, 18.23], [-3.83, 2.86, 18.45], [-2.71, 0.49, 18.71], [-5.45, 0.75, 19.37], [-5.36, 2.84, 19.51], [-5.72, 4.73, 19.52], [-3.04, 4.94, 20.6], [-1.66, 0.12, 20.43], [-1.64, 2.42, 20.58], [-4.46, 2.7, 21.28], [-3.22, 0.17, 21.48], [-2.65, 3.39, 21.77], [-0.54, 0.58, 21.91], [-1.45, 4.49, 22.73], [-4.38, 0.73, 22.89], [-3.81, 4.27, 24.39], [-2.95, 2.16, 23.29], [-5.48, 1.79, 24.16], [-5.69, 3.73, 24.2], [-5.7, 6.01, 24.22], [-9.96, 6.51, 6.78], [-8.88, 1.62, 7.43], [-8.93, 3.45, 6.92], [-11.39, 3.93, 7.84], [-10.59, 1.41, 7.94], [-9.73, 5.0, 8.03], [-7.68, 1.76, 8.79], [-8.17, 5.63, 8.88], [-11.55, 2.69, 9.26], [-10.89, 5.96, 9.35], [-9.73, 3.52, 9.69], [-7.01, 3.86, 10.42], [-6.93, 6.01, 10.4], [-11.14, 1.19, 10.5], [-8.46, 1.56, 11.42], [-8.83, 3.44, 11.46], [-8.72, 5.55, 11.52], [-11.49, 5.79, 12.2], [-10.36, 3.41, 12.46], [-8.11, 0.2, 12.68], [-7.61, 3.61, 12.97], [-6.58, 0.91, 13.44], [-11.59, 4.32, 13.72], [-9.34, 1.1, 13.94], [-9.8, 5.38, 14.2], [-7.05, 5.64, 14.85], [-10.87, 1.09, 14.98], [-11.23, 2.97, 15.03], [-8.47, 3.3, 15.88], [-8.83, 5.18, 15.93], [-7.15, 0.64, 16.06], [-9.9, 0.89, 16.7], [-10.36, 5.17, 16.96], [-8.11, 1.96, 17.19], [-7.61, 5.37, 17.47], [-6.58, 2.66, 17.94], [-11.59, 6.08, 18.23], [-9.34, 2.86, 18.45], [-8.22, 0.49, 18.71], [-10.99, 0.74, 19.36], [-10.88, 2.89, 19.42], [-11.28, 4.74, 19.54], [-8.5, 5.09, 20.39], [-7.25, 0.29, 20.48], [-7.15, 2.42, 20.55], [-9.97, 2.84, 21.16], [-8.82, 0.3, 21.46], [-8.08, 3.73, 21.76], [-5.95, 0.37, 21.98], [-6.45, 4.25, 22.52], [-10.02, 1.45, 22.62], [-9.21, 4.83, 23.03], [-8.3, 2.32, 23.03], [-10.8, 2.78, 23.84], [-10.89, 4.86, 23.8], [-9.9, 0.14, 24.0], [-9.7, 5.65, 36.29], [-1.28, 5.13, 36.29], [-1.3, 3.17, 36.47], [-8.9, 4.28, 34.94], [-10.85, 3.41, 34.9], [-2.75, 2.93, 34.89], [-1.48, 5.16, 33.43], [-9.51, 5.63, 33.43], [-10.21, 2.07, 33.42], [-11.0, 5.39, 31.91], [-2.79, 3.0, 31.87], [-10.81, 3.34, 31.88], [-9.51, 5.55, 30.42], [-1.46, 5.21, 30.4], [-1.3, 3.16, 30.37], [-8.91, 4.27, 28.87], [-10.83, 3.36, 28.85], [-2.77, 2.96, 28.83], [-1.43, 5.11, 27.36], [-9.52, 5.66, 27.43], [-10.17, 1.97, 27.29], [-10.82, 5.13, 25.87], [-2.67, 2.92, 25.62], [-11.21, 3.1, 25.87], [-1.3, 1.21, 36.29], [-3.9, 0.69, 36.29], [-5.5, 5.39, 36.47], [-2.08, 6.5, 34.94], [-4.03, 5.63, 34.9], [-6.95, 5.15, 34.89], [-4.09, 0.72, 33.43], [-1.11, 1.19, 33.43], [-3.39, 4.28, 33.42], [-2.6, 0.96, 31.91], [-6.99, 5.22, 31.87], [-3.99, 5.56, 31.88], [-1.12, 1.11, 30.39], [-4.09, 0.79, 30.39], [-5.47, 5.4, 30.37], [-2.05, 6.44, 28.88], [-4.01, 5.6, 28.8], [-6.98, 5.21, 28.87], [-4.1, 0.74, 27.46], [-1.16, 1.12, 27.47], [-3.33, 4.23, 27.2], [-2.58, 0.99, 25.97], [-6.85, 5.35, 26.0], [-4.12, 5.69, 25.85], [-5.5, 3.43, 36.29], [-8.1, 2.91, 36.29], [-8.12, 0.95, 36.47], [-4.7, 2.06, 34.94], [-6.65, 1.2, 34.9], [-9.57, 0.71, 34.89], [-8.29, 2.94, 33.43], [-5.31, 3.41, 33.43], [-7.6, 6.5, 33.42], [-6.8, 3.17, 31.91], [-9.61, 0.78, 31.87], [-6.61, 1.13, 31.88], [-5.31, 3.36, 30.42], [-8.29, 3.01, 30.42], [-8.11, 0.95, 30.4], [-4.71, 2.12, 28.87], [-6.65, 1.27, 28.89], [-9.59, 0.69, 28.88], [-8.27, 2.94, 27.37], [-5.35, 3.5, 27.43], [-7.67, 6.62, 27.4], [-6.99, 3.33, 25.8], [-9.33, 0.59, 25.95], [-6.67, 1.26, 25.89]], "largest_force_eV_per_A": 0.074}, "notes_on_the_results": {"warnings": ["The joined cell has rearranged, moving an atom of O in Ta₂O₅ by 1.5 Å, and another search could end elsewhere.", "The crystals have begun to react or mix, and the values include that. These atoms have lost at least half of their shortest bonds to their own crystal, and are bonded to the other: 1 O of Ta₂O₅ (from Ta to Mo)."]}, "run_times": ["structure search with the learned potential PET-MAD and D3 (184 atoms): 317 s on 16 vCPUs (Intel Xeon).", "r²SCAN+rVV10 potentials and edges of a bulk crystal in our DFT code (14 atoms): 9 s on 16 vCPUs (Intel Xeon).", "HSE06 band edges of a bulk crystal in our DFT code (14 atoms): 10 s on 16 vCPUs (AMD EPYC).", "r²SCAN+rVV10 relaxation of a slab in our DFT code, 6 runs (72 to 184 atoms): 101 to 3,724 s each on 16 vCPUs (AMD EPYC, Intel Xeon).", "r²SCAN+rVV10 single point of a slab in our DFT code, 2 runs (184 atoms): 403 to 504 s each on 60 vCPUs (AMD EPYC, Intel Xeon).", "r²SCAN+rVV10 single point of a slab in our DFT code, 3 runs (72 to 112 atoms): 64 to 187 s each on 16 vCPUs (AMD EPYC, Intel Xeon)."]}